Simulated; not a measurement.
{"formula": "K2Al(IO3)6", "space_group": "R-3", "property": "orbital make-up of the electronic states", "method": {"name": "r²SCAN, with Löwdin's projections of the states", "program": "our DFT code", "known_error": "In our tests on 61 crystals, our DFT code and VASP agreed within 0.05 eV on a centre and 1 point on a share nine times in ten, but another choice of orbitals often changes a share by 10 to 60% of itself, and typically moves a centre by 0.1 eV, or by 0.3 for an early metal's d and 0.7 for a metal's p."}, "notes": ["Our DFT code projects the states on free atoms' orbitals, made orthogonal by Löwdin's method, and our own script averages over energy, so counts and shares are approximate.", "A shell's centre is the mean energy of the middle 80% of its filled states, over all its element's atoms, and its marks are the means around their 10% and 90% points. Its count includes its share of the bonds, so a formally empty shell has one too.", "What a shell has below the lowest energy that is counted, as in the 2s bands of N, O and F, is left out, so its count can be short.", "Energies are from the Fermi level, and states are counted down to −12 eV, or −17 for K 3p. A shell may have gaps between its marks, so its centre is a mean and needn't be a level. Weight in a distant band can pull a mark far out, and the centre too.", "Densities of states are of both spins, and are converged to about 5%, except beside narrow peaks and in dips. Those at the Fermi level are averaged over about 0.1 eV, so beside a steep edge they take in its tail.", "The empty d shell of K isn't projected on, though those of Ca, Sr and Ba are. So the other atoms' figures take in part of that weight, and can read up to about a fifth higher than they would beside one of those three.", "The rest of the states lies in shells that aren't named, such as most elements' outer s, or in no orbital, as between the atoms. Most metals' empty p shells aren't projected on, so their neighbours' counts and shares take in part of that weight.", "These states are calculated without spin–orbit coupling, which would split I 5p.", "The remaining notes are on the crystal's structure and ground state.", "Without a U, r²SCAN can turn an insulating oxide or halide with moments into a metal.", "r²SCAN can give a metal moments that are too large, or that the real one lacks, and can choose the wrong order."], "caution": "The crystal's structure or ground state is in some doubt; see the notes after the results.", "values": {"filled_shells": {"K 3p": {"electrons_per_atom": 6.0, "centre_eV": -10.83, "lower_mark_eV": -11.0, "upper_mark_eV": -10.6}, "Al 3p": {"electrons_per_atom": 0.7, "centre_eV": -4.85, "lower_mark_eV": -9.0, "upper_mark_eV": -2.1}, "I 5p": {"electrons_per_atom": 2.2, "centre_eV": -5.11, "lower_mark_eV": -7.5, "upper_mark_eV": -2.2}, "O 2p": {"electrons_per_atom": 4.9, "centre_eV": -2.31, "lower_mark_eV": -5.8, "upper_mark_eV": -0.6}}, "states_at_the_fermi_level_per_eV_per_atom": 0.28, "mean_states_per_eV_per_atom_in_ranges_from_the_fermi_level": {"−1.5 to 0 eV": 0.95, "−0.3 to 0 eV": 0.51, "0 to 0.3 eV": 0.13, "0 to 1.5 eV": 0.026}, "shares_at_the_fermi_level_percent": {"O 2p": 82, "I 5p": 7, "the rest": 12}, "states_at_the_fermi_level_per_eV_per_atom_of_its_element": {"Al 3p": 0.009, "I 5p": 0.083, "O 2p": 0.34}}, "structure": {"cell": {"a": 11.211, "c": 11.182}, "sites": [["K", "6c", 0, 0, 0.3252], ["Al", "3a", 0, 0, 0], ["I", "18f", 0.023, 0.4093, 0.775], ["O", "18f", 0.0473, 0.5689, 0.3654], ["O", "18f", 0.0661, 0.5414, 0.1194], ["O", "18f", 0.0682, 0.1541, 0.1046]], "relaxed_in": "r²SCAN", "starting_structure": "a guess, made by putting other elements into another crystal's structure, and relaxing or resizing it with learned potentials"}, "ground_state": {"method": "r²SCAN", "program": "our DFT code", "energy_above_hull_meV_per_atom": 18, "magnetic_order": "ferromagnetic", "kind_of_order_is_decided_in_this_method": false}, "notes_on_the_results": {"notes": ["Within 1.5 eV of the Fermi level the density of states, per eV and atom and averaged over about 0.1 eV, is highest (1.29) at −1.05 eV. It stays above half of that from −2.48 to −0.38 eV, which reaches beyond those 1.5 eV. Within 1.5 eV of the Fermi level it is lowest (0.000) at the upper end of that range.", "The remaining notes are on the crystal's structure and ground state.", "The magnetic order is undecided, since no order with opposed spins was tried.", "The ground state's Fermi level lies about 0.1 eV below a gap of about 3.7 eV, with 1 hole between them for every 27 atoms. A functional without exact exchange, or a high symmetry, can spread out a carrier that the real crystal traps."]}, "run_times": {"this_property": ["Our DFT code, r²SCAN single point with density of states (27 atoms, 5×5×5 k-mesh, 9×9×9 k-mesh for the density of states, spin-polarised): 60 s on 16 vCPUs (AMD EPYC)."]}}